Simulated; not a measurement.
{"formula": "CaScPt", "space_group": "Pnma", "property": "plasma frequency and Fermi velocity", "method": {"name": "r²SCAN", "program": "Our DFT code and BoltzTraP2 26.3.1", "known_error": "In our tests on 28 metals, its plasma frequencies missed the measured ones by 13% in the median and were mostly too high, most of all in the magnets Fe and FeSn, at 1.7 and 2.6 times the measured."}, "notes": ["BoltzTraP2 interpolated the bands from 858 irreducible k-points. The sums over the Fermi surface are at 300 K, without spin–orbit coupling. The plasma frequency is Drude's, unscreened. All electrons are taken to have one mean free path λ, which isn't calculated. Correlations that make electrons heavier are left out."], "structure": {"cell": {"a": 7.526, "b": 4.35, "c": 8.525}, "sites": [["Ca", "4c", 0.0239, 0.25, 0.1721], ["Sc", "4c", 0.143, 0.25, 0.5669], ["Pt", "4c", 0.2856, 0.25, 0.886]], "relaxed_in": "r²SCAN", "starting_structure": "a guess, made by putting other elements into another crystal's structure, and relaxing or resizing it with learned potentials"}, "values": {"plasma_frequency_eV": 2.28, "rms_fermi_velocity_1e5_m_per_s": 2.31, "resistivity_times_mean_free_path_1e-16_ohm_m2": 23.9, "lowest_plasma_frequency_eV": 1.92, "highest_plasma_frequency_eV": 2.46, "resistivity_times_mean_free_path_along_best_axis_1e-16_ohm_m2": 21.3, "resistivity_times_mean_free_path_along_worst_axis_1e-16_ohm_m2": 29.6}, "ground_state": {"method": "r²SCAN", "program": "our DFT code", "energy_above_hull_meV_per_atom": 0, "magnetic_order": "none"}, "notes_on_the_results": {"notes": ["The plasma frequency is 2.46 eV along b, 2.43 along c and 1.92 along a, with a root mean square of 2.28. On their own k-mesh, these sums have 0.87 states per eV and atom at the Fermi level.", "The resistivity times λ is 21.3 × 10⁻¹⁶ Ω m² along c, 22.2 along b and 29.6 along a, with a harmonic mean of 23.9.", "The remaining notes are on the crystal's structure and ground state.", "An estimate puts this formula's other structure higher. It rests on a stored DFT result in VASP's r²SCAN, shifted by a fit to the scale of our DFT code's r²SCAN. Only the shift depends on a structure that a learned potential relaxed."]}, "run_times": {"this_property": ["Our DFT code, r²SCAN single point with band energies, 7 runs (12 atoms, 168 k-points): from 13 s (bands at 140 k-points) to 46 s (bands at 858 k-points) on 16 vCPUs (AMD EPYC), summing to 2.7 min.", "BoltzTraP2, band interpolation and Boltzmann transport, 4 runs (12 atoms, 8 bands): from 3 s (60 irreducible k-points) to 5 s (858 irreducible k-points) on 4 vCPUs (Intel Xeon), summing to 14 s.", "Together these used 45 vCPU-minutes."]}}